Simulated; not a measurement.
{"property": "how strain changes a point defect's energies", "host": "wurtzite GaN", "formula": "GaN", "defect": "P on a site of N", "symbol": "P_N", "method": "Plane-wave PAW DFT, in a supercell of 300 sites with one k-point at Γ, Gaussian smearing of 0.01 eV and no symmetry, at 0 K and without vibrations, dispersion or spin–orbit coupling. Each charge starts from its own lowest site, structure and spin, which a search of many sites, rebonded shapes and random moves had found in r²SCAN and HSE06, without strain and with an older build. HSE06 relaxed the atoms to 0.005 eV/Å without strain, and to 0.01 at each strain of the series. DD-r²SCAN and r²SCAN each moved the atoms again, without strain. Each method has its own lattice and elastic constants, and its cutoff's middle is 510 eV in HSE06, 570 eV in DD-r²SCAN and 570 eV in r²SCAN. DD-r²SCAN is a dielectric-dependent global hybrid on r²SCAN, whose 18.4% of exact exchange is the inverse of r²SCAN's optical permittivity. G₀W₀ gives only the slope of the host's gap, on r²SCAN's orbitals and lattice and among 6×6×2 k-points, and warned that its gap or screening isn't converged. Each relaxed cell was searched for lower electronic states, with an open shell's net spin held. A strained one starts from the unstrained structure and magnetic order, so another form may come lower under strain. Dipoles come from the stress less the perfect supercell's, averaged over the defect's own symmetry. Charged formation energies have Kumagai and Oba's correction, with r²SCAN's static permittivity and its slope in the strain. Their dipoles take the band edge's own slope, in place of the program's estimated offset.", "known_error": "Against measurements, and as a share of their mean size, HSE06 missed the volumes of 12 dopants in Si, Ge, GaAs and diamond by 20% on average, the pressure shifts of 16 levels in Si, Ge, GaAs and InP by 19%, and the traceless dipoles of 6 defects in Si and diamond by 26%, with every clear sign right. Most of those levels' shifts are largely the band's own. No other host was checked, and so no oxide or nitride.", "definitions": "Strain and stress are positive in tension. The conventional cell's a lies along x and its b in the plane of x and y, and tensors are listed as xx, yy, zz, yz, xz and xy. The elastic dipole is minus the formation energy's slope in the strain, with the atoms' chemical potentials fixed. The relaxation volume is that energy's slope in the pressure, where 1 Å³ is 6.24 meV/GPa. It's the crystal's change of volume at a fixed number of sites. An atom's listed neighbours are only its nearest, and may leave out bonds that are over about a tenth longer. A charged defect's values depend on where its electrons go, and have the Fermi level tied to the valence band's top unless they name the conduction band. Where a strain splits either edge, dipoles and slopes take its mean, while the series takes the highest valence state and the lowest conduction one. Under biaxial strain the crystal is a film on the named plane with a free face, and under uniaxial stress a bar along the named direction with free sides, both by linear elasticity. Slopes are for the printed orientation under each equivalent plane or direction. The series takes at each sign the one that lowers the energy most, as if the defect could turn. Each charge is oriented and turned by itself, so the difference of two charges' printed slopes needn't be a level's. The values hold only for the printed form and its copies under the host's symmetry. Any form on an unlike site or along an unlike bond (basal instead of along c, or the reverse) wasn't strained, though it can lie close in energy and have slopes of the other sign.", "notes": [], "host_crystal": {"space_group": "P6_3mc", "a_b_c_Å": {"HSE06": [3.185, 3.185, 5.178], "DD-r²SCAN": [3.171, 3.171, 5.157], "r²SCAN": [3.184, 3.184, 5.184]}, "volume_per_atom_Å3": {"HSE06": 11.37, "DD-r²SCAN": 11.23, "r²SCAN": 11.38}, "bulk_modulus_GPa": {"HSE06": 199, "DD-r²SCAN": 209, "r²SCAN": 196}, "elastic_constants_in_HSE06_GPa": {"C11": 368, "C12": 134, "C13": 96, "C33": 402, "C44": 101, "C66": 117}, "band_gap_eV": {"HSE06": 3.22, "DD-r²SCAN": 3.81, "r²SCAN": 2.37}, "gap_under_pressure_meV_per_GPa": {"HSE06": 38.6, "DD-r²SCAN": 37.6, "r²SCAN": 35.7, "G₀W₀": 46.2}, "dipole_to_add_per_unit_charge_for_the_conduction_band_in_HSE06_eV": [5.9, 5.9, 11.2, 0.0, 0.0, 0.0]}, "states": [{"charge": 1, "net_spin_μB": 1, "structure_in_HSE06": {"point_group_within_0.04_Å": "m", "in_words": "One P has 4 Ga at 2.22 to 2.27 Å, and lies on a site of N, which in the perfect crystal has 4 neighbours at a mean 1.95 Å. The host's other largest moves are Ga by 0.33 Å, Ga by 0.31 Å and Ga by 0.31 Å. The largest moments, in μB, are 0.30 on P.", "nearest_atoms_Å": ["P 0.00 0.00 0.00", "Ga 0.00 -2.08 0.78", "Ga 0.00 0.01 -2.23", "Ga -1.81 1.11 0.80", "Ga 1.81 1.11 0.80"]}, "Bader_charges_and_volumes_in_HSE06": "P -0.94 e and 20.8 Å³; the perfect host's Ga +1.69 e and 9.1 Å³; the perfect host's N -1.69 e and 13.7 Å³", "elastic_dipole_eV": {"HSE06": [13.9, 20.8, 19.3, 0.1, 0.0, 0.0], "DD-r²SCAN": [14.4, 21.6, 20.0, 0.1, 0.0, 0.0], "r²SCAN": [14.4, 20.3, 18.7, 0.1, 0.0, 0.0]}, "relaxation_volume_Å3": {"HSE06": 14.5, "DD-r²SCAN": 14.3, "r²SCAN": 14.5}, "relaxation_volume_with_the_Fermi_level_at_the_conduction_band_Å3": {"HSE06": 20.7, "DD-r²SCAN": 20.4, "r²SCAN": 20.2}, "slopes_of_the_formation_energy": {"meV_per_%_of_biaxial_strain": {"(0 0 1)": {"HSE06": -255, "DD-r²SCAN": -263, "r²SCAN": -259}}, "meV_per_%_of_strain_under_uniaxial_stress": {"[1 0 0]": {"HSE06": -41, "DD-r²SCAN": -41, "r²SCAN": -48}, "[1 1 0], [0 1 0]": {"HSE06": -109, "DD-r²SCAN": -112, "r²SCAN": -107}}}}, {"charge": 0, "net_spin_μB": 0, "structure_in_HSE06": {"point_group_within_0.1_Å": "3m", "in_words": "One P has 4 Ga at 2.20 to 2.21 Å, and lies on a site of N, which in the perfect crystal has 4 neighbours at a mean 1.95 Å.", "nearest_atoms_Å": ["P 0.00 0.00 0.00", "Ga -1.80 1.04 0.74", "Ga 0.00 -2.07 0.74", "Ga 1.80 1.04 0.74", "Ga 0.00 0.00 -2.21"]}, "Bader_charges_and_volumes_in_HSE06": "P -1.15 e and 20.8 Å³", "elastic_dipole_eV": {"HSE06": [17.7, 17.7, 18.6, 0.0, 0.0, 0.0], "DD-r²SCAN": [18.3, 18.3, 19.4, 0.0, 0.0, 0.0], "r²SCAN": [17.4, 17.4, 18.4, 0.0, 0.0, 0.0]}, "relaxation_volume_Å3": {"HSE06": 14.5, "DD-r²SCAN": 14.3, "r²SCAN": 14.5}, "slopes_of_the_formation_energy": {"meV_per_%_of_biaxial_strain": {"(0 0 1)": {"HSE06": -264, "DD-r²SCAN": -272, "r²SCAN": -261}}, "meV_per_%_of_strain_under_uniaxial_stress": {"[1 0 0], [1 1 0], [0 1 0]": {"HSE06": -90, "DD-r²SCAN": -92, "r²SCAN": -88}}}}], "levels": [{"transition": "(+1/0)", "notes": ["In r²SCAN it lies outside the gap."], "above_the_valence_band_eV": {"HSE06": 0.21, "DD-r²SCAN": 0.41, "r²SCAN": -0.01}, "growth_of_its_distance_from_the_valence_band_meV_per_GPa": {"HSE06": 0, "DD-r²SCAN": 0, "r²SCAN": -1}, "growth_of_its_distance_from_the_conduction_band_meV_per_GPa": {"HSE06": 39, "DD-r²SCAN": 38, "r²SCAN": 36}}], "agreement_of_the_methods": "Each of the defect's volumes and slopes has 3 methods. Of the 9 that aren't close to zero, they agree on every sign, and their range is a median 4% of the largest size.", "series_in_HSE06": {"hydrostatic_pressure": {"volume_change_%": [-1.5, 0.0, 1.5], "pressure_GPa": [3.09, 0.0, -2.88], "band_gap_eV": [3.341, 3.225, 3.11], "charge_+1": {"change_in_formation_energy_meV": [273, 0, -266], "the_same_at_the_conduction_band_meV": [389, 0, -381], "mean_distance_from_P_to_its_4_nearest_Ga_Å": [2.24, 2.25, 2.261]}, "charge_0": {"change_in_formation_energy_meV": [274, 0, -266], "mean_distance_from_P_to_its_4_nearest_Ga_Å": [2.197, 2.207, 2.216]}, "(+1/0)_above_the_valence_band_eV": [0.21, 0.21, 0.21]}, "biaxial_strain_on_(0 0 1)": {"strain_%": [-2.0, -1.0, 0.0, 1.0, 2.0], "stress_GPa": [-9.77, -4.71, 0.0, 4.37, 8.4], "volume_change_per_unit_strain": 1.52, "band_gap_eV": [3.321, 3.282, 3.225, 3.094, 2.944], "rise_of_the_valence_top_beyond_its_mean_slope_meV": [15, 4, 0, 62, 137], "charge_+1": {"change_in_formation_energy_meV": [517, 257, 0, -194, -376], "the_same_at_the_conduction_band_meV": [613, 314, 0, -325, -657], "mean_distance_from_P_to_its_4_nearest_Ga_Å": [2.229, 2.24, 2.25, 2.262, 2.274]}, "charge_0": {"change_in_formation_energy_meV": [540, 267, 0, -260, -513], "mean_distance_from_P_to_its_4_nearest_Ga_Å": [2.187, 2.197, 2.207, 2.217, 2.227]}, "(+1/0)_above_the_valence_band_eV": [0.233, 0.22, 0.21, 0.143, 0.073]}, "uniaxial_stress_along_[1 0 0]_unless_another_is_named": {"strain_%": [-1.0, 0.0, 1.0], "stress_GPa": [-3.15, 0.0, 3.02], "volume_change_per_unit_strain": 0.52, "band_gap_eV": [3.206, 3.225, 3.166], "rise_of_the_valence_top_beyond_its_mean_slope_meV": [39, 0, 36], "charge_+1": {"direction": ["[1 0 0]", null, "[1 1 0]"], "change_in_formation_energy_meV": [75, 0, -88], "the_same_at_the_conduction_band_meV": [56, 0, -147], "mean_distance_from_P_to_its_4_nearest_Ga_Å": [2.247, 2.25, 2.255]}, "charge_0": {"change_in_formation_energy_meV": [89, 0, -90], "mean_distance_from_P_to_its_4_nearest_Ga_Å": [2.203, 2.207, 2.21]}, "(+1/0)_above_the_valence_band_eV": [0.224, 0.21, 0.208]}}, "run_times": ["HSE06 relaxation and search for lower states of the perfect supercell, in the DFT code (300 atoms): 44 s on one H100.", "HSE06 relaxation and search for lower states, in the DFT code, 2 runs (300 atoms): 44 to 72 s each on one H200.", "HSE06 relaxations and searches for lower states under strain of the perfect supercell, in the DFT code, 4 runs (300 atoms): 83 to 145 s each on one H200.", "HSE06 relaxations and searches for lower states under strain, in the DFT code, 2 runs (300 atoms): 325 to 327 s each on one H200.", "DD-r²SCAN relaxation and search for lower states of the perfect supercell, in the DFT code (300 atoms): 58 s on one H200.", "DD-r²SCAN relaxation and search for lower states, in the DFT code, 2 runs (300 atoms): 62 to 72 s each on one H200.", "r²SCAN relaxation and search for lower states of the perfect supercell, in the DFT code (300 atoms): 103 s on 32 vCPUs (AMD EPYC).", "r²SCAN relaxation and search for lower states, in the DFT code, 2 runs (300 atoms): 72 to 224 s each on 32 vCPUs (AMD EPYC)."]}